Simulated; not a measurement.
{"property": "segregation of a dopant, solute or vacancy to a planar fault", "host": "GaSb", "host_structure": "zinc-blende", "fault": "antiphase boundary on (1 1 0)", "guest": "Ti on a site of Ga, at a charge of +1", "series": ["Guests on sites of Ga at the antiphase boundary on (1 1 0) in zinc-blende GaSb"], "definition": "A segregation energy is that of the cell with the guest at a site, less that with it at the reference, 7.6 Å from the fault's middle. A negative one means that the fault binds the guest. The two elements change places across the boundary, so that as built like atoms bond, as many of each. The cell has a uniform background of opposite charge, and no free carriers. The record is for this charge alone, which needn't be the stable one.", "method": "r²SCAN in VASP 6.6.1, with plane waves and PAW, in a fixed periodic cell of 128 sites, in which the faults lie 17 Å apart and the guest 10.6 Å from its images. The learned potential PET-MAD, which knows no charge, relaxed 16 starts, with the guest or its neighbours pushed off each site. r²SCAN relaxed every atom, from each ideal site, shaken and without symmetry. It took the PAW files Sb_GW, Ga and Ti_sv, and our own optimiser moved the atoms. Any Bader charges are critic2's, on VASP's grid, and any moments are within the PAW spheres. The plane waves had a cutoff of 350 eV, with Gaussian smearing of 0.01 eV, and energies are taken to zero width. The k-mesh was 2×2×1, shifted off Γ. Each final structure was run with and without spin, unless it had closed shells and a gap of over 0.4 eV, and the lower state kept. HSE06 and PBEsol repeated the main sites as single points on r²SCAN's structures, at 350 and 350 eV. The structures were scaled by 0.999 for PBEsol, which brings the pure host to that functional's own volume. HSE06 began from r²SCAN's spin, at the one k-point (¼, ¼, ¼) and with a coarser grid for the orbitals, and its energies add r²SCAN's change from those to its own mesh and grid. There is no spin–orbit coupling, and no vibration or temperature. Neighbours are listed out to 3.24 Å, or to 1.22 times the nearest one's distance if that is more. The clean fault's and the perfect crystal's values are from smaller cells, with their own meshes and cutoffs. VASP's warning BRMIX is harmless where it comes from starting a charged cell with neutral atoms' densities.", "known_errors": "No segregation energy has been checked against a measurement. Wider or longer cells moved ten guests' energies by 0.003 eV (3%) on average, and at most by 0.019. A search with about three times the starts, and harder shakes, changed one of 32 cases drawn at random by over 0.01 eV: an interstitial H, by 0.08. None of those guests had a lone pair. Any checks and tests that are quoted were made in another program, our DFT code, on like cells. On 33 cases in semiconductors, the two programs' segregation energies differed on average by 0.005 eV (2%) in r²SCAN and 0.004 (2%) in HSE06, and at most by 0.04 of 1.5 eV.", "segregation_energy_on_the_site_nearest_the_fault's_middle_eV": {"r2SCAN": 0.406, "HSE06": 0.325, "PBEsol": 0.431}, "agreement": "The methods agree on the sign. They span 0.106, or 27% of their mean size.", "lowest_site_near_the_fault": {"height_ang": -3.27, "segregation_energy_eV": {"r2SCAN": -0.018, "HSE06": -0.015, "PBEsol": -0.018}}, "sites": [{"height_ang": -0.99, "segregation_energy_eV": {"r2SCAN": 0.406, "HSE06": 0.325, "PBEsol": 0.431}, "r2SCAN": {"without_the_guest": {"neighbours_ang": "1 Ga at 2.433, 3 Sb at 2.671"}, "neighbours_ang": "1 Ga at 2.584, 1 Sb at 2.698, 2 Sb at 2.721", "move_off_the_site_ang": 0.12, "bader_charge_e": 1.3, "gap_on_a_mesh_that_misses_the_band_edges_eV": 0.28}}, {"height_ang": -3.27, "segregation_energy_eV": {"r2SCAN": -0.018, "HSE06": -0.015, "PBEsol": -0.018}, "r2SCAN": {"without_the_guest": {"neighbours_ang": "2 Sb at 2.652, 1 Sb at 2.658, 1 Sb at 2.670"}, "neighbours_ang": "3 Sb at 2.696, 1 Sb at 2.715", "move_off_the_site_ang": 0.04, "bader_charge_e": 1.3, "gap_on_a_mesh_that_misses_the_band_edges_eV": 0.27}}, {"height_ang": -5.43, "segregation_energy_eV": {"r2SCAN": -0.02}, "r2SCAN": {"without_the_guest": {"neighbours_ang": "4 Sb at 2.655"}, "neighbours_ang": "1 Sb at 2.690, 3 Sb at 2.699", "move_off_the_site_ang": 0.02, "bader_charge_e": 1.3, "gap_on_a_mesh_that_misses_the_band_edges_eV": 0.35}}, {"height_ang": -7.59, "role": "the reference", "stands_at_eV": 0.0, "r2SCAN": {"without_the_guest": {"neighbours_ang": "4 Sb at 2.656"}, "neighbours_ang": "4 Sb at 2.696", "move_off_the_site_ang": 0.02, "bader_charge_e": 1.3, "gap_on_a_mesh_that_misses_the_band_edges_eV": 0.36}}], "clean_fault_r2SCAN": {"energy_mJ_per_m2": 201, "expansion_along_the_normal_ang": 0.016, "volume_for_each_site_ang3": 28.86}, "perfect_crystal_r2SCAN": {"space_group": "F-43m (216)", "unstrained_cell_to_which_the_indices_refer": {"a_ang": 6.133, "b_ang": 6.133, "c_ang": 6.133, "alpha": 90.0, "beta": 90.0, "gamma": 90.0}, "bulk_modulus_at_fixed_shape_and_sites_GPa": 54, "unstrained_gap_on_its_own_denser_mesh_eV": 0.44}, "structures_r2SCAN": {"about": "The atoms are those nearest the guest, in Å from it, with z along the fault's normal.", "cell_ang": [[8.673, -6.133, 0.0], [8.673, 6.133, 0.0], [0.0, 0.0, 34.724]], "at_a_height_of_-0.99_ang": ["Ti 0.000 0.000 0.000", "Ga -0.002 -1.558 2.061", "Sb 0.000 -1.535 -2.218", "Sb -2.254 1.520 -0.104", "Sb 2.254 1.521 -0.103", "Sb 0.000 -0.113 4.317", "Ga -2.202 -3.066 -2.230", "Ga 2.201 -3.066 -2.230", "Ga 4.383 -0.126 0.077", "Ga -4.383 -0.126 0.077", "Sb 2.172 3.075 2.268", "Sb 2.179 -3.091 2.239", "Sb -2.173 3.075 2.267", "Sb -2.180 -3.092 2.239", "Ga 0.000 0.025 -4.413", "Ga -2.175 3.121 -2.267", "Ga 2.175 3.122 -2.267"], "at_the_reference": ["Ti 0.000 0.000 0.000", "Sb -0.001 -1.544 -2.208", "Sb -0.001 -1.546 2.209", "Sb 2.197 1.564 -0.005", "Sb -2.200 1.563 -0.006", "Ga 4.364 -0.014 -0.002", "Ga -4.368 -0.014 -0.002", "Ga 2.193 -3.086 2.182", "Ga -2.170 3.087 2.203", "Ga 2.167 3.088 2.203", "Ga -0.001 0.052 4.370", "Ga -2.196 -3.086 2.182", "Ga 2.193 -3.084 -2.192", "Ga -2.195 -3.084 -2.191", "Ga 2.167 3.090 -2.211", "Ga -2.169 3.091 -2.211", "Ga -0.001 0.023 -4.390"]}, "run_times": ["r²SCAN relaxation of the perfect crystal, in VASP (2 atoms): 129 s on 16 vCPUs (AMD EPYC).", "a search of a boundary's structures on the learned potential PET-MAD (32 atoms): 47 s on 16 vCPUs (AMD EPYC).", "r²SCAN relaxation of a fault, with single points of it and of the perfect crystal, in VASP (32 atoms): 2,581 s on 32 vCPUs (AMD EPYC).", "a search of a guest's sites and forms on the learned potential PET-MAD (128 atoms): 65 s on 16 vCPUs (AMD EPYC).", "r²SCAN runs of the wide cell without a guest, in VASP, 2 runs (128 atoms): 413 to 2,312 s each on 32 vCPUs (AMD EPYC).", "r²SCAN relaxation and single point of a guest at one site, in VASP, 4 runs (128 atoms): 2,354 to 3,753 s each on 32 vCPUs (AMD EPYC).", "HSE06 single points on r²SCAN's structures, in VASP, 3 runs (128 atoms): 1,582 to 2,108 s each on 32 vCPUs (AMD EPYC).", "PBEsol search for the perfect crystal's volume, in VASP (2 atoms): 32 s on 16 vCPUs (AMD EPYC).", "PBEsol single points on r²SCAN's structures, in VASP, 3 runs (128 atoms): 756 to 1,144 s each on 32 vCPUs (AMD EPYC)."]}